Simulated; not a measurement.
{"material": "Immm Rb₂PtS₂(011) on P3₁21 Te(10-10)", "family": "junctions of semiconductors and insulators", "design": {"substrate": "Te", "film": "Rb2PtS2", "fit": 1}, "method": "One abrupt interface between two stoichiometric slabs in vacuum, at 0 K, with the film strained to the substrate. Indices are on the axes of each space group's standard setting. Each crystal was relaxed beforehand in r²SCAN+rVV10 in VASP. The learned potential PET-MAD ranked its faces and endings, and with D3 chose the arrangement, and but for magnetic metals and some other magnets set the film's thinning and inner displacements and each slab's far face, which DFT holds as they are. r²SCAN+rVV10 in our DFT code (PAW, 480 eV, dipole correction) relaxed up to 6 Å on each side of the interface, and the same atoms of each slab alone, for up to three pairs of endings. The values are those of the pair with the highest work of separation less the cost of its two cuts, which is the potential's less what the bare slabs gain in DFT. Band edges are those of the unstrained bulk crystals in HSE06, plus any spin–orbit shift from r²SCAN in VASP, lined up by the atoms' potentials in each slab's middle, and followed to the interface along any field there.", "check_against_measurements": {"summary": "The valence offsets were compared with published measurements on 103 pairs, whatever face was measured, and the conduction offsets on 40, many of them derived from measured gaps. They were 0.91 and 0.93 eV off (root mean square). Half of the valence offsets were within 0.38 eV, but 19 missed by over 1 eV, and the worst by 3.9 eV. Sorted afterwards, those with a face that is said to be made neutral by a partly filled plane, or with a warning of a field, did no better than predicting no change, and those with a gap of over 6 eV were about 1.2 eV off. The work and the dipole are unchecked. About a fifth of the library was added after this comparison: most of its magnets, ordered alloys and semimetals, every crystal of over 24 atoms, and those with Pr, Nd or a noble gas.", "properties": {"valence offset": {"bar": "missed, with a mean error in a change of 0.92 eV, against a bar of 0.35 and 1.76 for predicting no change", "least_change_taken_as_resolved": "0.95 eV"}, "conduction offset": {"bar": "missed, with a mean error in a change of 0.70 eV, against a bar of 0.35 and 1.42 for predicting no change", "least_change_taken_as_resolved": "0.95 eV"}}}, "known_limit": "Our DFT code often warns that a k-mesh, which is shifted off Γ, lacks the crystal's symmetry. For 107 bulk crystals with that warning, the HSE06 gaps were within 0.1 eV of VASP's. Its effect on the slabs is untested.", "warnings": ["Nothing tests how far the two crystals would react in time, or whether this interface could be grown. Other faces, endings or oxygen contents can give very different values."], "caution": "Some of these results are doubtful; see the notes after them.", "substrate": {"formula": "Te", "space_group": "P3_121", "lattice_lengths_A": [4.467, 4.467, 5.95], "face": "(10-10)", "cells_in_the_ending": 1, "outer_planes_before_relaxing": "Te, Te at 1.0 Å, Te at 2.1 Å", "hse06_gap_eV": 0.41, "r2scan_rvv10_gap_without_spin_orbit_coupling_eV": 0.34, "spin_orbit_coupling_included": true, "bare_ionisation_energy_eV": 4.7, "bare_electron_affinity_eV": 4.29}, "film": {"formula": "Rb2PtS2", "space_group": "Immm", "lattice_lengths_A": [3.641, 7.262, 9.792], "face": "(011)", "cells_in_the_ending": 1, "outer_planes_before_relaxing": "Rb, S at 0.6 Å, Pt at 1.8 Å", "on_the_relaxed_bare_face": "each element's outermost atom lies at a depth of 0.0 Å for Rb, 0.5 Å for S and 1.7 Å for Pt", "note": "The lattice lengths are the unstrained crystal's, and the bare levels the strained film's.", "hse06_gap_eV": 2.41, "r2scan_rvv10_gap_without_spin_orbit_coupling_eV": 1.5, "spin_orbit_coupling_included": true, "bare_ionisation_energy_eV": 3.16, "bare_electron_affinity_eV": 0.75}, "fit": "5 cells of Rb₂PtS₂(011) on 4 of Te(10-10), with [51-1] along [2-42-3], in 106.3 Å² and 172 atoms; the film is strained by −1.9% and −2.4% in the plane and +2.1% along its normal", "values": {"valence_offset_eV": -0.16, "conduction_offset_eV": 1.84, "work_of_separation_J_per_m2": 0.41, "shortest_distance_across_A": 3.18, "interface_dipole_eV": -1.7, "alignment": "straddling (type I), with the lower conduction edge in Te and the higher valence edge in Te"}, "standard_errors": {"valence_offset_eV": 0.2, "conduction_offset_eV": 0.2, "interface_dipole_eV": 0.2}, "definitions": {"valence_offset_eV": "The film's valence edge less the substrate's.", "conduction_offset_eV": "The film's conduction edge less the substrate's.", "work_of_separation_J_per_m2": "The energy to part the interface into two relaxed slabs, with the film still strained.", "shortest_distance_across_A": "The shortest distance between an atom of the substrate and one of the film.", "interface_dipole_eV": "How far joining raises the film's levels against the substrate's, from where a common vacuum level puts them.", "standard_errors": "Rough allowances for tied endings, a field in a slab, charge in r²SCAN's bands or a semimetal's gap on the k-mesh. They aren't statistical, and leave out the method's own error."}, "search": ["the learned potential PET-MAD, with D3's dispersion, relaxed 32 placings, and has a work of separation of 0.48 J/m² for this one", "Te ends, before relaxing and in one cell of its face, in Te, Te at 1.0 Å, Te at 2.1 Å", "Rb₂PtS₂ ends, before relaxing and in one cell of its face, in Rb, S at 0.6 Å, Pt at 1.8 Å"], "other_endings": [], "bonding": "shortest distance across 3.18 Å (S–Te, the film's atom first); contacts within 1.17 times their covalent radii and 0.7 Å of both atoms' shortest: Rb–Te 7.5 per nm² at 3.66–3.96 Å", "structure": {"cell_A": [[8.933, 5.95, 0.0], [-8.933, 5.95, 0.0], [0.0, 0.0, 60.48]], "symbols": "Te Te Te Te Te Te Te Te Te Te Te Te Te Te Te Te Te Te Te Te Te Te Te Te Te Te Te Te Te Te Te Te Te Te Te Te Te Te Te Te Te Te Te Te Te Te Te Te Te Te Te Te Te Te Te Te Te Te Te Te Te Te Te Te Te Te Te Te Te Te Te Te Rb S Pt S Rb Rb S Pt S Rb Rb S Pt S Rb Rb S Pt S Rb Rb S Pt S Rb Rb S Pt S Rb Rb S Pt S Rb Rb S Pt S Rb Rb S Pt S Rb Rb S Pt S Rb Rb S Pt S Rb Rb S Pt S Rb Rb S Pt S Rb Rb S Pt S Rb Rb S Pt S Rb Rb S Pt S Rb Rb S Pt S Rb Rb S Pt S Rb Rb S Pt S Rb Rb S Pt S Rb", "substrate_atoms": 72, "positions_from_the_learned_potential_A": [[-1.72, 5.84, 7.44], [-3.4, 7.85, 8.35], [-1.65, 9.83, 9.46], [-3.89, 5.94, 11.36], [-1.18, 7.93, 12.37], [5.06, 3.97, 13.4], [-1.64, 5.95, 15.21], [-3.42, 7.93, 16.24], [-1.64, 9.92, 17.26], [-3.87, 5.95, 19.08], [-1.18, 7.93, 20.11], [5.06, 3.97, 21.13], [-1.64, 5.95, 22.95], [-3.42, 7.93, 23.97], [-1.65, 9.92, 24.98], [-3.92, 6.02, 26.88], [-1.16, 7.95, 27.94], [5.04, 4.01, 28.91], [-6.18, 5.84, 7.44], [1.07, 1.9, 8.35], [2.82, 3.88, 9.46], [-8.36, 5.94, 11.36], [-5.65, 7.93, 12.37], [0.59, 3.97, 13.4], [-6.11, 5.95, 15.21], [1.05, 1.98, 16.24], [2.83, 3.97, 17.26], [-8.34, 5.95, 19.08], [-5.65, 7.93, 20.11], [0.59, 3.97, 21.13], [-6.11, 5.95, 22.95], [1.05, 1.98, 23.97], [2.81, 3.98, 24.98], [-8.36, 6.02, 26.95], [-5.68, 7.98, 28.0], [0.44, 4.14, 29.01], [2.75, 5.84, 7.44], [1.07, 7.85, 8.35], [2.82, 9.83, 9.46], [0.57, 5.94, 11.36], [3.28, 7.93, 12.37], [0.59, 9.92, 13.4], [2.83, 5.95, 15.21], [1.05, 7.93, 16.24], [2.83, 9.92, 17.26], [0.59, 5.95, 19.08], [3.28, 7.93, 20.11], [0.59, 9.92, 21.13], [2.83, 5.95, 22.95], [1.05, 7.93, 23.97], [2.79, 9.93, 24.99], [0.62, 5.99, 26.86], [3.33, 7.95, 28.02], [0.6, 9.93, 28.91], [7.22, 5.84, 7.44], [5.54, 7.85, 8.35], [-1.65, 3.88, 9.46], [5.04, 5.94, 11.36], [-1.18, 1.98, 12.37], [-3.87, 3.97, 13.4], [7.29, 5.95, 15.21], [5.52, 7.93, 16.24], [-1.64, 3.97, 17.26], [5.06, 5.95, 19.08], [-1.18, 1.98, 20.11], [-3.87, 3.97, 21.13], [7.29, 5.95, 22.95], [5.52, 7.93, 23.97], [-1.68, 3.99, 24.99], [5.11, 6.0, 26.9], [-1.2, 2.02, 28.07], [-3.96, 4.1, 28.97], [-3.45, 4.5, 53.04], [-1.67, 7.16, 52.52], [-3.46, 8.04, 51.26], [-3.46, 3.02, 50.03], [-1.67, 5.71, 49.4], [-3.46, 8.71, 47.17], [-3.46, 5.45, 46.59], [-1.67, 6.34, 45.33], [-3.46, 7.23, 44.07], [-3.46, 3.97, 43.49], [-1.67, 6.98, 41.21], [-1.67, 3.72, 40.63], [-3.46, 4.61, 39.37], [-1.67, 5.5, 38.11], [-3.46, 8.19, 37.54], [-3.45, 5.28, 35.28], [-1.66, 7.93, 34.67], [-1.67, 2.91, 33.5], [-3.44, 3.85, 32.3], [-1.65, 6.49, 31.39], [0.12, 4.5, 53.04], [1.9, 7.16, 52.52], [0.11, 8.04, 51.26], [0.11, 3.02, 50.03], [1.9, 5.71, 49.4], [0.12, 8.71, 47.17], [0.12, 5.45, 46.59], [1.9, 6.34, 45.33], [0.12, 7.23, 44.07], [0.12, 3.97, 43.49], [1.9, 6.98, 41.21], [1.9, 3.72, 40.63], [0.12, 4.61, 39.37], [1.9, 5.5, 38.11], [0.12, 8.19, 37.54], [0.12, 5.28, 35.28], [1.89, 7.93, 34.67], [1.91, 2.91, 33.51], [0.13, 3.83, 32.31], [1.95, 6.53, 31.39], [3.69, 4.5, 53.04], [5.47, 7.16, 52.52], [3.69, 8.04, 51.26], [3.69, 3.02, 50.03], [5.47, 5.71, 49.4], [3.69, 8.71, 47.17], [3.69, 5.45, 46.59], [5.48, 6.34, 45.33], [3.69, 7.23, 44.07], [3.69, 3.97, 43.49], [5.48, 6.98, 41.21], [5.48, 3.72, 40.63], [3.69, 4.61, 39.37], [5.48, 5.5, 38.11], [3.69, 8.19, 37.54], [3.69, 5.28, 35.26], [5.47, 7.93, 34.71], [-3.46, 8.86, 33.48], [3.68, 3.84, 32.29], [5.5, 6.61, 31.4], [1.91, 10.45, 53.04], [-5.25, 7.16, 52.52], [1.9, 2.09, 51.26], [1.9, 8.97, 50.03], [-5.25, 5.71, 49.4], [1.9, 2.76, 47.17], [-7.03, 5.45, 46.59], [-5.24, 6.34, 45.33], [1.9, 1.28, 44.07], [1.9, 9.92, 43.49], [-5.24, 6.98, 41.21], [-5.24, 3.72, 40.63], [1.9, 10.57, 39.37], [-5.24, 5.5, 38.11], [1.9, 2.24, 37.54], [-7.02, 5.25, 35.27], [-5.23, 7.93, 34.72], [3.69, 8.87, 33.47], [1.91, 9.78, 32.24], [-5.27, 6.53, 31.5], [-1.67, 10.45, 53.04], [0.11, 1.21, 52.52], [-1.67, 2.09, 51.26], [-1.67, 8.97, 50.03], [0.11, 11.66, 49.4], [-1.67, 2.76, 47.17], [7.26, 5.45, 46.59], [0.12, 0.39, 45.33], [-1.67, 1.28, 44.07], [-1.67, 9.92, 43.49], [0.12, 1.03, 41.21], [0.12, 9.67, 40.63], [-1.67, 10.57, 39.37], [0.12, 11.45, 38.11], [-1.67, 2.24, 37.54], [7.25, 5.26, 35.25], [0.11, 1.96, 34.72], [0.11, 8.86, 33.45], [-1.69, 9.77, 32.23], [0.1, 0.58, 31.48]], "relaxed_positions_A": [[-1.72, 5.84, 7.44], [-3.4, 7.85, 8.35], [-1.65, 9.83, 9.46], [-3.89, 5.94, 11.36], [-1.18, 7.93, 12.37], [5.06, 3.97, 13.4], [-1.64, 5.95, 15.21], [-3.42, 7.93, 16.24], [-1.64, 9.92, 17.26], [-3.87, 5.95, 19.08], [-1.18, 7.93, 20.11], [5.06, 3.97, 21.13], [-1.64, 5.95, 22.95], [-3.42, 7.93, 23.97], [-1.64, 9.92, 24.98], [-3.9, 5.96, 26.87], [-1.15, 7.89, 27.91], [5.03, 3.96, 28.88], [-6.18, 5.84, 7.44], [1.07, 1.9, 8.35], [2.82, 3.88, 9.46], [-8.36, 5.94, 11.36], [-5.65, 7.93, 12.37], [0.59, 3.97, 13.4], [-6.11, 5.95, 15.21], [1.05, 1.98, 16.24], [2.83, 3.97, 17.26], [-8.34, 5.95, 19.08], [-5.65, 7.93, 20.11], [0.59, 3.97, 21.13], [-6.11, 5.95, 22.95], [1.05, 1.98, 23.97], [2.82, 3.97, 24.98], [-8.34, 5.96, 26.93], [-5.68, 7.92, 27.95], [0.37, 4.05, 29.06], [2.75, 5.84, 7.44], [1.07, 7.85, 8.35], [2.82, 9.83, 9.46], [0.57, 5.94, 11.36], [3.28, 7.93, 12.37], [0.59, 9.92, 13.4], [2.83, 5.95, 15.21], [1.05, 7.93, 16.24], [2.83, 9.92, 17.26], [0.59, 5.95, 19.08], [3.28, 7.93, 20.11], [0.59, 9.92, 21.13], [2.83, 5.95, 22.95], [1.05, 7.93, 23.97], [2.8, 9.93, 24.99], [0.64, 5.91, 26.87], [3.3, 7.87, 27.97], [0.61, 9.87, 28.9], [7.22, 5.84, 7.44], [5.54, 7.85, 8.35], [-1.65, 3.88, 9.46], [5.04, 5.94, 11.36], [-1.18, 1.98, 12.37], [-3.87, 3.97, 13.4], [7.29, 5.95, 15.21], [5.52, 7.93, 16.24], [-1.64, 3.97, 17.26], [5.06, 5.95, 19.08], [-1.18, 1.98, 20.11], [-3.87, 3.97, 21.13], [7.29, 5.95, 22.95], [5.52, 7.93, 23.97], [-1.66, 3.99, 25.0], [5.12, 5.93, 26.86], [-1.23, 1.94, 28.04], [-3.97, 4.01, 28.97], [-3.45, 4.49, 53.0], [-1.67, 7.15, 52.47], [-3.46, 8.04, 51.22], [-3.46, 3.01, 49.98], [-1.68, 5.7, 49.36], [-3.46, 8.7, 47.13], [-3.46, 5.45, 46.55], [-1.67, 6.34, 45.29], [-3.46, 7.23, 44.03], [-3.46, 3.96, 43.45], [-1.67, 6.98, 41.17], [-1.67, 3.72, 40.59], [-3.46, 4.61, 39.33], [-1.67, 5.5, 38.07], [-3.46, 8.19, 37.49], [-3.45, 5.26, 35.24], [-1.66, 7.92, 34.62], [-1.67, 2.89, 33.4], [-3.44, 3.84, 32.19], [-1.67, 6.51, 31.43], [0.12, 4.49, 53.0], [1.9, 7.15, 52.47], [0.11, 8.04, 51.22], [0.11, 3.01, 49.98], [1.9, 5.7, 49.36], [0.12, 8.7, 47.13], [0.12, 5.45, 46.55], [1.9, 6.34, 45.29], [0.12, 7.23, 44.03], [0.11, 3.96, 43.45], [1.9, 6.98, 41.17], [1.9, 3.72, 40.59], [0.12, 4.61, 39.33], [1.9, 5.5, 38.07], [0.11, 8.19, 37.49], [0.12, 5.25, 35.24], [1.9, 7.92, 34.6], [1.91, 2.89, 33.44], [0.13, 3.83, 32.22], [1.93, 6.52, 31.42], [3.69, 4.49, 53.0], [5.47, 7.15, 52.47], [3.69, 8.04, 51.22], [3.69, 3.01, 49.98], [5.47, 5.7, 49.36], [3.69, 8.7, 47.13], [3.69, 5.45, 46.55], [5.48, 6.34, 45.29], [3.69, 7.23, 44.03], [3.69, 3.96, 43.45], [5.48, 6.98, 41.17], [5.48, 3.72, 40.59], [3.69, 4.61, 39.33], [5.48, 5.5, 38.07], [3.69, 8.19, 37.49], [3.69, 5.25, 35.24], [5.47, 7.93, 34.62], [-3.46, 8.85, 33.43], [3.68, 3.83, 32.21], [5.49, 6.55, 31.43], [1.91, 10.45, 53.0], [-5.25, 7.15, 52.47], [1.9, 2.09, 51.22], [1.9, 8.96, 49.98], [-5.25, 5.7, 49.36], [1.9, 2.75, 47.13], [-7.03, 5.45, 46.55], [-5.24, 6.34, 45.29], [1.9, 1.27, 44.03], [1.9, 9.92, 43.45], [-5.24, 6.98, 41.17], [-5.24, 3.72, 40.59], [1.9, 10.56, 39.33], [-5.24, 5.5, 38.07], [1.9, 2.24, 37.49], [-7.03, 5.24, 35.23], [-5.24, 7.92, 34.67], [3.69, 8.86, 33.37], [1.9, 9.78, 32.15], [-5.26, 6.52, 31.51], [-1.67, 10.45, 53.0], [0.11, 1.2, 52.47], [-1.67, 2.09, 51.22], [-1.67, 8.96, 49.98], [0.11, 11.65, 49.36], [-1.67, 2.75, 47.13], [7.26, 5.45, 46.55], [0.12, 0.39, 45.29], [-1.67, 1.27, 44.03], [-1.67, 9.92, 43.45], [0.12, 1.03, 41.17], [0.12, 9.67, 40.59], [-1.67, 10.56, 39.33], [0.12, 11.45, 38.07], [-1.67, 2.24, 37.49], [7.25, 5.24, 35.23], [0.1, 1.96, 34.66], [0.11, 8.86, 33.37], [-1.7, 9.78, 32.16], [0.1, 0.56, 31.5]], "largest_force_eV_per_A": 0.027}, "notes_on_the_results": {"warnings": ["In r²SCAN's narrower gaps the two crystals' bands overlap, so charge that passes between them may make the offsets too small."]}, "run_times": ["structure search with the learned potential PET-MAD and D3 (172 atoms): 152 s on 16 vCPUs (AMD EPYC).", "r²SCAN+rVV10 potentials and edges of a bulk crystal in our DFT code, 2 runs (3 to 5 atoms): 4 to 21 s each on 16 vCPUs (AMD EPYC, Intel Xeon).", "HSE06 band edges of a bulk crystal in our DFT code, 2 runs (3 to 5 atoms): 7 to 13 s each on 16 vCPUs (AMD EPYC).", "r²SCAN+rVV10 relaxation of a slab in our DFT code, 3 runs (72 to 172 atoms): 53 to 1,312 s each on 16 vCPUs (AMD EPYC, Intel Xeon).", "r²SCAN+rVV10 single point of a slab in our DFT code, 3 runs (72 to 172 atoms): 27 to 743 s each on 16 vCPUs (AMD EPYC, Intel Xeon)."]}